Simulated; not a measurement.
{"material": "amorphous Si₃₈Y₃₃Sr₂₀Ti₉ oxide", "family": "silicate, aluminate and oxynitride glasses", "design": {"Al": 0, "Mg": 0, "Sr": 20, "La": 0, "Y": 33, "Sc": 0, "Ta": 0, "Ti": 9, "nitrogen": 0}, "nominal_atomic_percent": {"Si": 14.42, "Y": 12.52, "Sr": 7.59, "Ti": 3.42, "O": 62.05}, "method": "One small cell of this glass, which a learned potential quenched from the melt. r²SCAN in the DFT code relaxed the atoms without spin, in a cell whose volume the potential had set, and HSE06 was run on the result. A gap lies between a cell's highest filled and lowest empty levels at Γ, so tail and defect states count. The formation energy is from the elements' crystals and O₂ and N₂ molecules, with no correction. The quench is many orders of magnitude faster than any real melt's, and the glass has no hydrogen or pores, so a deposited film may be denser or lighter. This composition may crystallise or unmix when it is really melted.", "check_against_measurements": "None of these values has been checked against measurements.", "atoms_in_the_cell": {"O": 51, "Si": 12, "Sr": 6, "Ti": 3, "Y": 10}, "shows_crystalline_order": false, "formation_energy_ev_per_atom": -3.343, "r2scan_gap_ev": 3.393, "hse06_gap_ev": 4.706, "relaxation": {"converged": true, "steps": 7, "energy_change_ev": -0.143, "largest_force_left_ev_per_angstrom": 0.043}, "structure_from_the_learned_potential": {"cubic_cell_side_angstrom": 10.501, "positions_angstrom": {"O": [[4.408, 7.825, 0.739], [8.134, 9.028, 9.129], [10.262, 6.076, 2.774], [3.712, 3.033, 1.203], [8.055, 8.967, 6.208], [5.422, 8.522, 5.868], [2.808, 4.598, 9.642], [9.444, 6.919, 5.194], [2.453, 7.289, 2.286], [1.738, 9.696, 7.717], [9.479, 1.126, 6.674], [2.304, 7.1, 8.151], [7.785, 1.891, 3.895], [7.823, 1.242, 8.982], [7.663, 6.198, 8.199], [2.828, 3.781, 6.648], [4.975, 5.263, 0.722], [5.676, 4.318, 7.441], [4.291, 0.665, 5.039], [3.278, 0.247, 10.112], [9.302, 8.307, 1.303], [5.191, 9.972, 2.85], [6.676, 2.9, 1.621], [3.623, 1.334, 7.663], [7.02, 6.989, 0.514], [8.092, 0.118, 0.745], [2.652, 10.062, 2.282], [5.155, 7.301, 3.429], [4.361, 6.042, 5.61], [5.218, 1.967, 9.675], [10.238, 7.916, 7.547], [9.895, 5.173, 0.326], [5.105, 9.903, 8.334], [0.173, 9.128, 5.165], [5.364, 2.926, 3.839], [2.817, 2.951, 4.188], [0.936, 8.235, 9.911], [10.129, 0.39, 9.605], [1.353, 2.397, 10.446], [10.067, 3.468, 2.446], [1.724, 4.716, 1.409], [3.145, 8.307, 4.748], [7.372, 4.619, 3.578], [5.126, 6.782, 9.028], [6.539, 1.352, 6.363], [8.234, 3.738, 7.333], [8.156, 9.578, 3.267], [7.0, 4.071, 9.695], [1.628, 5.296, 4.763], [10.317, 0.164, 2.058], [0.584, 2.952, 5.636]], "Si": [[1.183, 8.287, 8.257], [4.561, 7.471, 4.938], [5.496, 6.719, 0.128], [1.916, 3.776, 5.271], [7.115, 4.659, 8.147], [6.899, 3.108, 3.281], [4.354, 0.711, 9.027], [0.063, 4.844, 1.802], [9.54, 8.318, 6.035], [8.575, 10.466, 9.666], [2.384, 3.559, 0.344], [8.968, 9.77, 1.88]], "Sr": [[3.921, 5.004, 3.101], [10.18, 1.025, 4.307], [8.955, 2.687, 0.413], [9.383, 4.541, 4.923], [1.105, 1.727, 7.885], [7.798, 7.016, 2.955]], "Ti": [[3.911, 8.68, 2.417], [5.557, 3.414, 0.254], [8.024, 1.848, 7.255]], "Y": [[3.745, 5.495, 7.677], [6.631, 10.382, 4.622], [4.71, 2.605, 6.056], [3.855, 1.347, 2.971], [2.429, 6.691, 0.157], [1.341, 10.446, 0.443], [1.061, 7.321, 4.063], [3.591, 9.823, 6.531], [6.576, 8.245, 7.818], [9.013, 7.081, 10.009]]}}, "structure_relaxed_by_dft": {"cubic_cell_side_angstrom": 10.501, "positions_angstrom": {"O": [[4.455, 7.865, 0.759], [8.126, 9.02, 9.145], [10.269, 6.088, 2.784], [3.703, 3.028, 1.182], [8.07, 8.979, 6.213], [5.418, 8.526, 5.876], [2.807, 4.585, 9.629], [9.459, 6.934, 5.196], [2.478, 7.28, 2.27], [1.708, 9.735, 7.725], [9.405, 1.158, 6.679], [2.326, 7.156, 8.056], [7.786, 1.865, 3.821], [7.796, 1.236, 9.011], [7.638, 6.214, 8.175], [2.831, 3.78, 6.631], [4.952, 5.295, 0.743], [5.666, 4.309, 7.428], [4.265, 0.658, 5.04], [3.283, 0.234, 10.11], [9.307, 8.31, 1.275], [5.208, 9.973, 2.882], [6.618, 2.879, 1.608], [3.613, 1.323, 7.673], [7.038, 6.961, 0.499], [8.076, 0.11, 0.77], [2.686, 10.056, 2.279], [5.187, 7.294, 3.436], [4.359, 6.065, 5.621], [5.211, 1.97, 9.673], [10.23, 7.93, 7.567], [9.882, 5.177, 0.337], [5.121, 9.919, 8.337], [0.184, 9.144, 5.188], [5.367, 2.934, 3.859], [2.806, 2.925, 4.176], [0.973, 8.222, 9.905], [10.116, 0.363, 9.625], [1.335, 2.403, 10.462], [10.102, 3.479, 2.46], [1.728, 4.739, 1.397], [3.173, 8.319, 4.685], [7.404, 4.586, 3.537], [5.093, 6.787, 9.044], [6.544, 1.362, 6.32], [8.235, 3.752, 7.361], [8.188, 9.553, 3.289], [6.956, 4.116, 9.697], [1.626, 5.261, 4.736], [10.308, 0.161, 2.061], [0.583, 2.929, 5.638]], "Si": [[1.187, 8.308, 8.248], [4.572, 7.478, 4.927], [5.508, 6.729, 0.128], [1.912, 3.751, 5.263], [7.094, 4.673, 8.138], [6.885, 3.094, 3.277], [4.354, 0.712, 9.031], [0.066, 4.861, 1.798], [9.554, 8.323, 6.038], [8.549, 10.467, 9.693], [2.377, 3.566, 0.342], [8.964, 9.762, 1.885]], "Sr": [[3.887, 4.997, 3.107], [10.15, 1.014, 4.315], [8.997, 2.637, 0.504], [9.401, 4.554, 4.929], [1.073, 1.724, 7.894], [7.81, 6.978, 2.933]], "Ti": [[3.933, 8.685, 2.445], [5.554, 3.424, 0.237], [7.975, 1.865, 7.291]], "Y": [[3.734, 5.492, 7.673], [6.656, 10.358, 4.635], [4.688, 2.581, 6.056], [3.894, 1.32, 2.96], [2.501, 6.7, 0.169], [1.344, 10.437, 0.445], [1.07, 7.325, 4.056], [3.586, 9.807, 6.547], [6.582, 8.261, 7.816], [9.018, 7.079, 9.983]]}}, "run_times": ["a learned potential's quench at 7 K/ps in LAMMPS, 4 melts to a run, 4 runs (398 to 401 atoms): 2,452 to 2,539 s each on 4 vCPUs (Intel Xeon).", "a learned potential's quench of 6 small cells in LAMMPS (79 atoms): 199 s on 4 vCPUs (AMD EPYC).", "r²SCAN relaxation, 6 runs (79 to 82 atoms): 21 to 157 s each on 16 vCPUs (AMD EPYC, Intel Xeon).", "r²SCAN single point, 6 runs (79 to 82 atoms): 7 to 10 s each on 16 vCPUs (AMD EPYC).", "HSE06 single point, 6 runs (79 to 82 atoms): 13 to 31 s each on 16 vCPUs (AMD EPYC, Intel Xeon)."]}